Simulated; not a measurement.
{"material": "amorphous Si₆₁La₂₃Al₁₆ oxide", "family": "silicate, aluminate and oxynitride glasses", "design": {"Al": 16, "Mg": 0, "Sr": 0, "La": 23, "Y": 0, "Sc": 0, "Ta": 0, "Ti": 0, "nitrogen": 0}, "nominal_atomic_percent": {"Si": 21.75, "La": 8.2, "Al": 5.7, "O": 64.35}, "method": "One small cell of this glass, which a learned potential quenched from the melt. r²SCAN in the DFT code relaxed the atoms without spin, in a cell whose volume the potential had set, and HSE06 was run on the result. A gap lies between a cell's highest filled and lowest empty levels at Γ, so tail and defect states count. The formation energy is from the elements' crystals and O₂ and N₂ molecules, with no correction. The quench is many orders of magnitude faster than any real melt's, and the glass has no hydrogen or pores, so a deposited film may be denser or lighter. This composition may crystallise or unmix when it is really melted.", "check_against_measurements": "None of these values has been checked against measurements.", "atoms_in_the_cell": {"Al": 5, "La": 7, "O": 52, "Si": 17}, "shows_crystalline_order": false, "formation_energy_ev_per_atom": -3.172, "r2scan_gap_ev": 4.554, "hse06_gap_ev": 5.765, "relaxation": {"converged": true, "steps": 7, "energy_change_ev": -0.095, "largest_force_left_ev_per_angstrom": 0.056}, "structure_from_the_learned_potential": {"cubic_cell_side_angstrom": 10.611, "positions_angstrom": {"Al": [[3.341, 5.074, 10.552], [4.181, 7.683, 9.126], [7.79, 5.397, 9.517], [9.937, 6.085, 7.025], [1.896, 8.473, 7.515]], "La": [[9.011, 4.865, 3.881], [7.968, 0.336, 8.896], [3.127, 9.482, 3.356], [5.839, 1.503, 4.667], [2.045, 2.528, 3.774], [4.716, 1.74, 1.224], [4.304, 4.435, 7.273]], "O": [[2.315, 3.688, 6.03], [10.471, 2.847, 5.464], [0.167, 7.564, 10.514], [4.936, 9.506, 5.152], [6.606, 5.483, 8.201], [6.337, 5.439, 2.703], [6.422, 7.862, 6.842], [8.537, 6.687, 2.681], [3.409, 0.88, 7.89], [3.926, 8.376, 7.482], [1.88, 8.266, 5.731], [7.22, 9.994, 0.647], [8.685, 1.639, 7.215], [0.356, 7.488, 7.815], [9.109, 6.353, 8.768], [9.285, 0.521, 4.953], [2.097, 8.88, 1.359], [1.187, 4.656, 2.957], [5.377, 8.508, 10.03], [7.309, 6.248, 0.308], [6.207, 7.928, 1.937], [1.781, 1.14, 9.914], [4.525, 4.412, 1.042], [3.671, 5.745, 3.099], [10.293, 8.808, 4.294], [4.019, 5.942, 9.213], [5.775, 10.341, 7.464], [2.465, 8.029, 9.441], [3.822, 1.032, 3.579], [0.998, 0.372, 3.606], [8.614, 1.467, 0.488], [8.294, 5.983, 6.226], [10.602, 6.369, 5.343], [9.097, 9.059, 9.055], [6.799, 1.187, 2.486], [8.304, 3.8, 9.984], [8.969, 3.587, 2.022], [4.715, 10.025, 1.509], [5.596, 5.54, 5.867], [2.401, 2.377, 1.453], [1.575, 7.238, 3.397], [1.049, 2.067, 7.642], [0.14, 4.592, 7.415], [0.104, 3.011, 0.119], [9.169, 10.412, 2.484], [5.567, 1.335, 9.5], [2.507, 3.727, 9.834], [7.915, 2.803, 4.917], [1.288, 10.045, 7.891], [2.258, 6.255, 0.938], [4.85, 3.343, 3.384], [5.322, 2.309, 6.975]], "Si": [[0.73, 7.663, 4.765], [1.707, 7.824, 0.278], [2.11, 5.905, 2.643], [6.771, 6.237, 6.74], [1.841, 0.845, 8.322], [9.048, 1.953, 5.696], [1.642, 2.591, 0.038], [10.137, 10.35, 3.811], [7.973, 0.476, 1.654], [5.239, 8.974, 6.624], [5.833, 9.072, 0.855], [9.948, 7.723, 9.125], [7.18, 6.602, 1.853], [4.892, 4.746, 2.618], [9.142, 3.079, 0.528], [4.985, 1.103, 8.023], [0.864, 3.37, 6.717]]}}, "structure_relaxed_by_dft": {"cubic_cell_side_angstrom": 10.611, "positions_angstrom": {"Al": [[3.318, 5.084, 10.537], [4.174, 7.678, 9.129], [7.796, 5.403, 9.55], [9.944, 6.082, 7.031], [1.889, 8.491, 7.506]], "La": [[9.034, 4.88, 3.884], [7.981, 0.352, 8.886], [3.159, 9.482, 3.369], [5.895, 1.486, 4.65], [2.021, 2.523, 3.755], [4.717, 1.73, 1.22], [4.313, 4.417, 7.248]], "O": [[2.315, 3.669, 6.038], [10.502, 2.809, 5.456], [0.145, 7.638, 10.516], [4.944, 9.539, 5.18], [6.617, 5.502, 8.228], [6.32, 5.434, 2.719], [6.419, 7.871, 6.866], [8.522, 6.687, 2.688], [3.41, 0.879, 7.856], [3.924, 8.377, 7.48], [1.872, 8.293, 5.72], [7.223, 9.966, 0.646], [8.698, 1.601, 7.191], [0.361, 7.494, 7.81], [9.129, 6.345, 8.791], [9.255, 0.527, 4.896], [2.115, 8.891, 1.363], [1.179, 4.662, 2.941], [5.365, 8.486, 10.05], [7.279, 6.254, 0.329], [6.176, 7.924, 1.967], [1.834, 1.13, 9.914], [4.509, 4.447, 1.033], [3.651, 5.769, 3.099], [10.272, 8.793, 4.302], [3.997, 5.934, 9.183], [5.792, 10.345, 7.493], [2.456, 8.04, 9.445], [3.83, 1.024, 3.564], [1.006, 0.341, 3.624], [8.604, 1.448, 0.468], [8.298, 6.013, 6.243], [0.018, 6.354, 5.354], [9.073, 9.047, 8.986], [6.829, 1.17, 2.482], [8.309, 3.803, 10.018], [9.003, 3.536, 2.054], [4.714, 10.024, 1.506], [5.604, 5.559, 5.902], [2.41, 2.369, 1.449], [1.556, 7.251, 3.395], [1.033, 2.068, 7.669], [0.123, 4.573, 7.409], [0.108, 2.974, 0.122], [9.206, 10.388, 2.446], [5.545, 1.396, 9.483], [2.507, 3.719, 9.835], [7.928, 2.818, 4.931], [1.281, 10.055, 7.891], [2.238, 6.273, 0.933], [4.8, 3.357, 3.379], [5.321, 2.287, 6.929]], "Si": [[0.72, 7.662, 4.767], [1.699, 7.852, 0.282], [2.089, 5.919, 2.647], [6.787, 6.247, 6.773], [1.856, 0.848, 8.32], [9.063, 1.945, 5.678], [1.653, 2.578, 0.034], [10.137, 10.329, 3.796], [7.988, 0.447, 1.637], [5.251, 8.987, 6.641], [5.834, 9.062, 0.866], [9.941, 7.734, 9.113], [7.157, 6.603, 1.877], [4.861, 4.766, 2.609], [9.152, 3.059, 0.553], [4.986, 1.115, 8.006], [0.867, 3.362, 6.718]]}}, "run_times": ["a learned potential's quench at 7 K/ps in LAMMPS, 4 melts to a run, 4 runs (401 atoms): 3,659 to 3,731 s each on 4 vCPUs (AMD EPYC).", "a learned potential's quench of 6 small cells in LAMMPS (81 atoms): 297 s on 4 vCPUs (AMD EPYC).", "r²SCAN relaxation, 6 runs (79 to 81 atoms): 24 to 92 s each on 16 vCPUs (AMD EPYC, Intel Xeon).", "r²SCAN single point, 6 runs (79 to 81 atoms): 6 to 9 s each on 16 vCPUs (AMD EPYC).", "HSE06 single point, 6 runs (79 to 81 atoms): 12 to 23 s each on 16 vCPUs (AMD EPYC)."]}